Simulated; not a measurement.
{"formula": "RaFeIO6", "space_group": "P312", "property": "refractive index and optical absorption", "method": {"name": "r²SCAN by independent particles, moved to HSE06's gap, without excitons, local fields, phonons or spin–orbit coupling", "program": "dft", "known_error": "We have no test on magnets, and in our tests on 54 other crystals with direct gaps over 1.2 eV, it missed the refractive index measured below the gap by 3% on average."}, "notes": ["The onsets share the error of HSE06's gap. In our tests on 44 magnetic insulators of 3d metals, HSE06 missed the measured gap, mostly an edge of absorption, by 0.7 eV on average, and was usually too wide.", "The remaining notes are on the crystal's structure and ground state.", "Nearly all the compounds of Ra from which the hull is built are copies of like elements' compounds, so a missing competing phase is likelier than usual.", "r²SCAN can choose the wrong magnetic order, or give one to a crystal that really has none."], "caution": "Some of these results are doubtful; see the notes after them.", "values": {"refractive_index_at_long_wavelengths": 1.84, "electronic_permittivity": 3.4, "refractive_index_at_589_nm": 1.88, "refractive_index_at_589_nm_by_polarisation": {"across c": 1.91, "along c": 1.83}, "birefringence_at_long_wavelengths": 0.07, "birefringence_at_589_nm": 0.085, "abbe_number": 30, "onset_of_direct_absorption_at_1_per_μm_eV": 3.41, "onset_above_band_gap_eV": 0.17, "onset_of_direct_absorption_at_10_per_μm_eV": 5.0, "direct_absorption_at_589_nm_per_μm": 0, "efficiency_of_an_ideal_solar_cell_0.5_μm_thick_by_direct_absorption_percent": 1.2}, "structure": {"cell": {"a": 5.255, "c": 5.933}, "sites": [["Ra", "1a", 0, 0, 0], ["Fe", "1d", "1/3", "2/3", 0.5], ["I", "1f", "2/3", "1/3", 0.5], ["O", "6l", 0.3973, 0.0198, 0.6834]], "relaxed_in": "r²SCAN", "starting_structure": "a guess, made by putting other elements into another crystal's structure, with its cell estimated from like compounds, by learned potentials and a fit to DFT's volumes"}, "ground_state": {"method": "r²SCAN", "program": "dft", "energy_above_hull_meV_per_atom": 0, "magnetic_order": "antiferromagnetic"}, "notes_on_the_results": {"notes": ["Every transition is moved up by 1.77 eV, which makes the least direct gap 3.28 eV, as in HSE06. The band gap in HSE06 is 3.24 eV, and without phonons nothing is absorbed between the two.", "The transition across r²SCAN's least direct gap is forbidden or nearly so: its Kane energy 2|p|²/m is under 0.01 eV. The first transition at that point whose mean Kane energy is 1 eV or more lies 2.84 eV higher.", "Some polarisation reaches 1 per μm at 3.34 eV, and at 3.87 eV all of them do, a spread of 0.53 eV. By axis, it is first reached at 3.38 eV across c and 3.84 eV along c. In between, the strongest absorption falls back to 0.82 per μm, at 3.71 eV.", "Up to 10 eV, the mean ε₂, smoothed by 0.1 eV, has peaks of 0.49 at 4.0 eV, 2.3 at 5.3 eV and 3.1 at 6.6 eV.", "The shift exceeds the gap that it corrects, so the strength of the absorption near the edge is uncertain. Where that absorption is strong, the index is uncertain too, even at long wavelengths. In a magnet one shift for all transitions is crude, and those within an ion's own shell, which colour many such crystals, are missing. If p, d or f levels of I form a band edge, spin–orbit coupling mixes them, which can brighten a weak or forbidden transition, though not one that parity forbids, and can shrink the spread between polarisations.", "The order of its spins splits polarisations that the given structure makes alike, so the spread of the onsets is unsure, and the birefringence may owe something to that order.", "The remaining notes are on the crystal's structure and ground state.", "A non-collinear magnetic order, of which none was calculated, is likely to be lower.", "Without a U, the gap in r²SCAN of a compound with moments on an open d shell can be several times too narrow."]}, "run_times": {"this_property": ["HSE06 single point with band energies (18 atoms, 32 k-points, bands at 1 k-point, spin-polarised): 82 s on 32 vCPUs (Intel Xeon).", "r²SCAN single point with independent-particle optics, 2 runs (18 atoms, 192 k-points, spin-polarised): 73 s (1 k-point for the optics, 47 empty bands) and 28 min (79 empty bands, k·p interpolation between the k-points) on 16 vCPUs (Intel Xeon).", "Together these used 8.5 vCPU-hours."]}}